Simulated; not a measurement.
{"material": "Fm-3m YSb(100) on P-4m2 InGaSb₂(001) [zincblende (100)]", "family": "metals on semiconductors and insulators", "design": {"substrate": "InGaSb2", "film": "YSb", "fit": 1}, "method": "One abrupt interface between two stoichiometric slabs in vacuum, at 0 K, with the film strained to the substrate. Indices are on the axes of each space group's standard setting. Each crystal was relaxed beforehand in r²SCAN+rVV10 in VASP. The learned potential PET-MAD ranked its faces and endings, and with D3 chose the arrangement, and but for magnetic metals and some other magnets set the film's thinning and inner displacements and each slab's far face, which DFT holds as they are. r²SCAN+rVV10 in our DFT code (PAW, 480 eV, dipole correction) relaxed up to 6 Å on each side of the interface, and the same atoms of each slab alone, for up to three pairs of endings. The values are those of the pair with the highest work of separation less the cost of its two cuts, which is the potential's less what the bare slabs gain in DFT. Band edges are those of the unstrained bulk crystals in HSE06, plus any spin–orbit shift from r²SCAN in VASP, lined up by the atoms' potentials in each slab's middle, and followed to the interface along any field there.", "check_against_measurements": {"summary": "The barriers were compared with published measurements on 249 pairs, whatever face was measured and with a pair's two barriers related by its measured gap, and were 0.45 eV off for electrons and 0.53 for holes (root mean square), with the largest misses on wide gaps. Their differences between two substrates under one metal beat predicting none, though for electrons only narrowly without the gaps of over 5 eV, but those between two metals on one substrate didn't: they were 0.44 eV off against 0.38, though 70% of those measured at 0.2 eV or more had the right sign. The works were compared with those of 62 pairs, mostly from liquid drops on ceramics or glass and then raised by 28% (the median by which the solid metals' calculated surface energies exceed their liquids' measured surface tensions), and were 0.76 J/m² too high on average, most of all on nitrides, SiC and diamond, and their differences were worse than predicting none (1.04 against 0.54 J/m²). The dipole is unchecked. Where two metals' barriers were calculated to differ by 0.65 eV or more, the measured difference was typically a third of that, so a ranking of metals is the calculation's, and may not hold in real contacts. The 25 electron barriers that were calculated at 0.6 eV or less, with 1.5 eV or more for holes, were 0.5 eV too low on average. About a fifth of the library was added after this comparison: most of its magnets, ordered alloys and semimetals, every crystal of over 24 atoms, and those with Pr, Nd or a noble gas. Eleven electron barriers with those metals, seven of them Cr's, were then 0.77 eV off, or 0.43 without Cr on BN, which was 2.2 eV too low. Three more were stopped unfinished.", "properties": {"electron barrier": {"bar": "missed, with an error in a change of substrate of 0.63 eV, against a bar of 0.40 and 1.31 for predicting no change", "least_change_taken_as_resolved": "0.65 eV"}, "hole barrier": {"bar": "missed, with an error in a change of substrate of 0.80 eV, against a bar of 0.40 and 1.71 for predicting no change", "least_change_taken_as_resolved": "0.8 eV"}}, "failed": {"a barrier's change between two metals on one substrate": "an error of 0.44 eV, against a bar of 0.40 and 0.38 for predicting no change", "work of separation": "an error in a change of 1.04 J/m², against a bar of 0.45 and 0.54 for predicting no change"}}, "warnings": ["Under this face, InGaSb₂'s ordered cell has planes with unlike shares of In and Ga, where a random alloy's are alike. So its bare levels and the values belong to this ordering and ending, and needn't be the alloy's.", "InGaSb₂ is a small ordered cell, which stands for a crystal whose mixed atoms are usually disordered. Its gap and band edges may differ from a random one's by a few tenths of an eV.", "Nothing tests how far the two crystals would react in time, or whether this interface could be grown. Other faces, endings or oxygen contents can give very different values."], "caution": "Some of these results are doubtful; see the notes after them.", "substrate": {"formula": "InGaSb2", "space_group": "P-4m2", "lattice_lengths_A": [4.445, 4.445, 6.388], "face": "(001)", "cells_in_the_ending": 2, "outer_planes_before_relaxing": "In, Sb₂ at 1.7 Å", "on_the_relaxed_bare_face": "each element's outermost atom lies at a depth of 0.0 Å for In, 0.3 Å for Sb and 1.9 Å for Ga", "hse06_gap_eV": 0.11, "r2scan_rvv10_gap_without_spin_orbit_coupling_eV": 0.06, "spin_orbit_coupling_included": true, "bare_ionisation_energy_eV": 4.12, "bare_electron_affinity_eV": 4.0}, "film": {"formula": "YSb", "space_group": "Fm-3m", "lattice_lengths_A": [6.192, 6.192, 6.192], "face": "(100)", "cells_in_the_ending": 1, "outer_planes_before_relaxing": "YSb, YSb at 3.1 Å", "on_the_relaxed_bare_face": "each element's outermost atom lies at a depth of 0.0 Å for Sb and 0.2 Å for Y", "note": "The lattice lengths are the unstrained crystal's, and the bare levels the strained film's.", "bare_work_function_eV": 4.08}, "fit": "2 cells of YSb(100) on 2 of InGaSb₂(001), with [010] along [110], in 39.5 Å² and 48 atoms; the film is strained by +1.5% and +1.5% in the plane and −0.2% along its normal", "values": {"electron_barrier_eV": 0.32, "hole_barrier_eV": -0.2, "work_of_separation_J_per_m2": 1.09, "shortest_distance_across_A": 3.09, "interface_dipole_eV": -0.24}, "standard_errors": {"work_of_separation_J_per_m2": 0.03, "electron_barrier_eV": 0.2, "hole_barrier_eV": 0.2, "interface_dipole_eV": 0.24, "shortest_distance_across_A": 0.07}, "definitions": {"electron_barrier_eV": "The substrate's conduction edge less the Fermi level.", "hole_barrier_eV": "The Fermi level less the substrate's valence edge.", "work_of_separation_J_per_m2": "The energy to part the interface into two relaxed slabs, with the film still strained.", "shortest_distance_across_A": "The shortest distance between an atom of the substrate and one of the film.", "interface_dipole_eV": "How far joining raises the film's levels against the substrate's, from where a common vacuum level puts them.", "standard_errors": "Rough allowances for tied endings, a field in a slab, charge in r²SCAN's bands or a semimetal's gap on the k-mesh. They aren't statistical, and leave out the method's own error."}, "search": ["the learned potential PET-MAD, with D3's dispersion, relaxed 32 placings of 2 pairs of endings, and has a work of separation of 1.12 J/m² for this one", "InGaSb₂(001) is made neutral by a partly filled outer plane, and ends, before relaxing and in 2 cells of its face, in In, Sb₂ at 1.7 Å", "YSb ends, before relaxing and in one cell of its face, in YSb, YSb at 3.1 Å", "InGaSb₂'s indices are on its ordered cell's axes, and its (001) is the (100) face of its parent zincblende"], "other_endings": ["in the same DFT with InGaSb₂ ending in Ga, Sb₂ at 1.5 Å, which ranks 0.02 J/m² behind: electron barrier 0.30 eV, hole barrier −0.19 eV, dipole −0.48 eV and work of separation 1.03 J/m², with a bare ionisation energy of 4.37 eV for InGaSb₂ and Sb–Ga nearest across (its joined cell's furthest atom, of Ga, moved 0.60 Å; less sure, for charge in r²SCAN's own bands, a negative barrier and a rearranged bare slab)", "another pair of endings ties with the first, in this ranking or in the potential's alone, so its values could have come first"], "bonding": "shortest distance across 3.09 Å (Sb–In, the film's atom first); contacts within 1.17 times their covalent radii and 0.7 Å of both atoms' shortest: Sb–In 5.1 per nm² at 3.09 Å, Y–Sb 5.1 per nm² at 3.21 Å, Y–In 5.1 per nm² at 3.29–3.30 Å", "structure": {"cell_A": [[4.445, 4.445, 0.0], [-4.445, 4.445, 0.0], [0.0, 0.0, 48.0]], "symbols": "In Sb Sb Ga Ga Sb Sb In In Sb Sb Ga Ga Sb Sb In In Sb Sb Ga Ga Sb Sb In In Sb Sb Ga Ga Sb Sb In Y Sb Y Sb Y Sb Y Sb Y Sb Y Sb Y Sb Y Sb", "substrate_atoms": 32, "positions_from_the_learned_potential_A": [[-0.0, 0.01, 6.6], [-0.0, 6.23, 6.75], [-0.0, 2.68, 6.75], [2.22, 2.23, 8.29], [-2.23, 2.23, 8.29], [2.25, 4.45, 9.82], [-2.24, 4.45, 9.82], [0.0, 0.0, 11.52], [0.0, 4.44, 11.52], [0.0, 6.67, 13.22], [0.0, 2.22, 13.22], [2.22, 2.22, 14.71], [-2.22, 2.22, 14.71], [2.22, 4.44, 16.2], [-2.22, 4.44, 16.2], [0.0, 0.0, 17.91], [0.0, 4.44, 17.91], [0.0, 6.67, 19.61], [0.0, 2.22, 19.61], [2.22, 2.22, 21.1], [-2.22, 2.22, 21.1], [2.22, 4.44, 22.59], [-2.22, 4.44, 22.59], [0.0, 0.0, 24.29], [0.0, 4.44, 24.29], [-0.0, 6.64, 25.98], [-0.0, 2.25, 25.98], [2.22, 2.22, 27.49], [2.22, 6.66, 27.49], [2.64, 4.44, 28.96], [-2.65, 4.44, 28.96], [-0.0, 4.44, 29.81], [0.0, 2.22, 41.17], [-2.22, 4.44, 41.4], [-2.21, 4.44, 38.26], [0.01, 2.22, 38.19], [0.0, 2.28, 35.12], [-2.26, 4.45, 35.19], [-2.32, 4.44, 32.14], [0.0, 2.29, 32.01], [0.0, 6.66, 41.17], [2.23, 4.44, 41.4], [2.23, 4.44, 38.26], [0.01, 6.66, 38.19], [0.01, 6.61, 35.12], [2.27, 4.45, 35.19], [2.32, 4.45, 32.14], [0.0, 6.6, 32.01]], "relaxed_positions_A": [[-0.0, 0.01, 6.6], [-0.0, 6.23, 6.75], [-0.0, 2.68, 6.75], [2.22, 2.23, 8.29], [-2.23, 2.23, 8.29], [2.25, 4.45, 9.82], [-2.24, 4.45, 9.82], [0.0, 0.0, 11.52], [0.0, 4.44, 11.52], [0.0, 6.67, 13.22], [0.0, 2.22, 13.22], [2.22, 2.22, 14.71], [-2.22, 2.22, 14.71], [2.22, 4.44, 16.2], [-2.22, 4.44, 16.2], [0.0, 0.0, 17.91], [0.0, 4.44, 17.91], [0.0, 6.67, 19.61], [0.0, 2.22, 19.61], [2.22, 2.22, 21.1], [-2.22, 2.22, 21.1], [2.22, 4.44, 22.59], [-2.22, 4.44, 22.59], [0.0, 0.0, 24.29], [0.0, 4.44, 24.29], [-0.0, 6.64, 25.98], [-0.0, 2.25, 25.98], [2.22, 2.22, 27.48], [2.22, 6.67, 27.48], [2.63, 4.44, 28.97], [-2.63, 4.44, 28.97], [0.0, 4.44, 29.81], [-0.0, 2.23, 41.2], [-2.22, 4.45, 41.44], [-2.22, 4.45, 38.3], [0.0, 2.23, 38.22], [0.0, 2.26, 35.15], [-2.26, 4.44, 35.21], [-2.3, 4.45, 32.16], [0.0, 2.29, 32.02], [-0.0, 6.67, 41.2], [2.22, 4.45, 41.44], [2.23, 4.45, 38.3], [0.0, 6.67, 38.22], [0.0, 6.64, 35.15], [2.27, 4.45, 35.21], [2.31, 4.45, 32.16], [0.0, 6.6, 32.02]], "largest_force_eV_per_A": 0.018}, "notes_on_the_results": {"known_limit": "Against measurements of liquid metals on crystals with a gap, this method's works of separation did worse than predicting no change. They are those of ideal, clean faces, and can be many times the measured ones, above all on diamond, SiC and nitrides. ", "warnings": ["InGaSb₂'s bare levels, and so the dipole, are those of its partly filled plane, and may be far from a real surface's. So may the line-up, where the crystals hardly bond.", "r²SCAN inverts InGaSb₂'s bands, at least with spin–orbit coupling, so its shifts are those of its p and s levels at Γ, which were told apart once beforehand. Its edges are less sure for that.", "The Fermi level has reached r²SCAN's own valence band, whose carriers hold it back, so the barriers are less sure. The edges are read just behind the relaxed atoms.", "A negative barrier's size isn't reliable, since the edges were corrected after the charge had settled, and the k-mesh misses the band's extremum. It means that there is little or no barrier, and that the other is about the gap.", "YSb has few states at its Fermi level, which its faces, strain or doping can therefore move, and it's calculated without spin–orbit coupling.", "Alone, the slab of InGaSb₂ has rearranged, moving an atom of In by 1.3 Å, much as in the joined cell. Its bare levels are that slab's, and the work is measured against it."]}, "run_times": ["structure search with the learned potential PET-MAD and D3 (48 atoms): 107 s on 16 vCPUs (Intel Xeon).", "r²SCAN+rVV10 potentials and edges of a bulk crystal in our DFT code (4 atoms): 4 s on 16 vCPUs (AMD EPYC).", "HSE06 band edges of a bulk crystal in our DFT code (4 atoms): 6 s on 16 vCPUs (AMD EPYC).", "r²SCAN+rVV10 relaxation of a slab in our DFT code, 5 runs (16 to 48 atoms): 42 to 240 s each on 16 vCPUs (Intel Xeon).", "r²SCAN+rVV10 single point of a slab in our DFT code, 5 runs (16 to 48 atoms): 68 to 309 s each on 16 vCPUs (AMD EPYC, Intel Xeon)."]}